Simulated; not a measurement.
{"formula": "RbK4At5", "space_group": "Immm", "property": "orbital make-up of the electronic states", "method": {"name": "r²SCAN+rVV10, with Löwdin's projections of the states", "program": "our DFT code", "known_error": "In our tests on 61 crystals, our DFT code and VASP agreed within 0.05 eV on a centre and 1 point on a share nine times in ten, but another choice of orbitals often changes a share by 10 to 60% of itself, and typically moves a centre by 0.1 eV, or by 0.3 for an early metal's d and 0.7 for a metal's p."}, "notes": ["Our DFT code projects the states on free atoms' orbitals, made orthogonal by Löwdin's method, and our own script averages over energy, so counts and shares are approximate.", "A shell's centre is the mean energy of the middle 80% of its filled states, over all its element's atoms, and its marks are the means around their 10% and 90% points. Its count includes its share of the bonds, so a formally empty shell has one too.", "Energies are from the valence-band top, and states are counted down to −17 eV. A shell may have gaps between its marks, so its centre is a mean and needn't be a level. Weight in a distant band can pull a mark far out, and the centre too.", "The shares of the highest filled and the lowest empty state are means over any states that are degenerate with them. Those within 0.3 eV can differ, since a flatter band nearby can outweigh that state.", "These states are calculated without spin–orbit coupling, which would split At 6p and Rb 4p.", "The remaining notes are on the crystal's structure and ground state.", "Nearly all the compounds of At from which the hull is built are copies of like elements' compounds, so a missing competing phase is likelier than usual.", "Spin–orbit coupling, left out unless a result names it, is strong in At. In our r²SCAN tests it raised four astatides' formation energies by 0.2 eV per At atom, lowered KAtF₄'s by as much, and narrowed the astatides' gaps by up to 0.9 eV.", "The gap in r²SCAN+rVV10 is typically 20 to 30% too narrow, by our tests.", "With spin–orbit coupling a gap in r²SCAN+rVV10 is usually too narrow, so it needn't be nearer the real one than the gap without."], "caution": "Some of these results are doubtful; see the notes after them.", "structure": {"cell": {"a": 5.113, "b": 7.248, "c": 25.61}, "sites": [["Rb", "2a", 0, 0, 0], ["K", "4i", 0, 0, 0.2024], ["K", "4i", 0, 0, 0.3996], ["At", "2d", 0.5, 0, 0.5], ["At", "4j", 0.5, 0, 0.1046], ["At", "4j", 0.5, 0, 0.301]], "relaxed_in": "r²SCAN+rVV10", "starting_structure": "a guess, made by putting other elements into another crystal's structure, with its cell estimated from like compounds, by learned potentials and a fit to DFT's volumes"}, "values": {"filled_shells": {"Rb 4p": {"electrons_per_atom": 6.0, "centre_eV": -9.8, "lower_mark_eV": -9.8, "upper_mark_eV": -9.8}, "K 3p": {"electrons_per_atom": 6.0, "centre_eV": -12.67, "lower_mark_eV": -12.9, "upper_mark_eV": -12.5}, "At 6p": {"electrons_per_atom": 5.7, "centre_eV": -0.61, "lower_mark_eV": -1.2, "upper_mark_eV": -0.2}}, "shares_within_0.3_eV_of_the_valence_band_top_percent": {"At 6p": 99, "the rest": 1}, "shares_within_0.3_eV_of_the_conduction_band_bottom_percent": {"At 6p": 3, "the rest": 97}, "shares_of_the_highest_filled_state_percent": {"At 6p": 99, "the rest": 1}, "shares_of_the_lowest_empty_state_percent": {"the rest": 100}}, "ground_state": {"method": "r²SCAN+rVV10", "program": "our DFT code", "energy_above_hull_meV_per_atom": 1, "magnetic_order": "none"}, "notes_on_the_results": {"notes": ["The highest energy at which Rb 4p holds most of the states is −9.70 eV, and the next band begins 8.25 eV above that. The highest energy at which K 3p holds most of the states is −12.40 eV, and the next band begins 2.55 eV above that.", "The rest of the states lies in shells that aren't named, such as most elements' outer s, or in no orbital, as between the atoms. At the conduction-band bottom it is so large that the named shells are a poor description. Most metals' empty p shells aren't projected on, so their neighbours' counts and shares take in part of that weight."]}, "run_times": {"this_property": ["Our DFT code, r²SCAN+rVV10 single point with density of states (10 atoms, 5×5×5 k-mesh, 11×11×11 k-mesh for the density of states): 88 s on 16 vCPUs (Intel Xeon)."]}}